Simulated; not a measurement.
{"material": "R-3m RbHoSe₂(0001) on P6₃mc CdSe(10-10)", "family": "junctions of semiconductors and insulators", "design": {"substrate": "CdSe", "film": "RbHoSe2", "fit": 1}, "method": "One abrupt interface between two stoichiometric slabs in vacuum, at 0 K, with the film strained to the substrate. Indices are on the axes of each space group's standard setting. Each crystal was relaxed beforehand in r²SCAN+rVV10 in VASP. The learned potential PET-MAD ranked its faces and endings, and with D3 chose the arrangement, and but for magnetic metals and some other magnets set the film's thinning and inner displacements and each slab's far face, which DFT holds as they are. r²SCAN+rVV10 in our DFT code (PAW, 480 eV, dipole correction) relaxed up to 6 Å on each side of the interface, and the same atoms of each slab alone, for up to three pairs of endings. The values are those of the pair with the highest work of separation less the cost of its two cuts, which is the potential's less what the bare slabs gain in DFT. Band edges are those of the unstrained bulk crystals in HSE06, plus any spin–orbit shift from r²SCAN in VASP, lined up by the atoms' potentials in each slab's middle, and followed to the interface along any field there.", "check_against_measurements": {"summary": "The valence offsets were compared with published measurements on 103 pairs, whatever face was measured, and the conduction offsets on 40, many of them derived from measured gaps. They were 0.91 and 0.93 eV off (root mean square). Half of the valence offsets were within 0.38 eV, but 19 missed by over 1 eV, and the worst by 3.9 eV. Sorted afterwards, those with a face that is said to be made neutral by a partly filled plane, or with a warning of a field, did no better than predicting no change, and those with a gap of over 6 eV were about 1.2 eV off. The work and the dipole are unchecked. About a fifth of the library was added after this comparison: most of its magnets, ordered alloys and semimetals, every crystal of over 24 atoms, and those with Pr, Nd or a noble gas.", "properties": {"valence offset": {"bar": "missed, with a mean error in a change of 0.92 eV, against a bar of 0.35 and 1.76 for predicting no change", "least_change_taken_as_resolved": "0.95 eV"}, "conduction offset": {"bar": "missed, with a mean error in a change of 0.70 eV, against a bar of 0.35 and 1.42 for predicting no change", "least_change_taken_as_resolved": "0.95 eV"}}}, "known_limit": "Where our DFT code holds a lanthanide's 4f shell in the core, it uses pslibrary's PAW files with an added f projector. That projector was set by agreement with VASP, so a repeat in VASP isn't wholly independent.", "warnings": ["The 4f electrons of Ho are held in the core, as for a trivalent atom, by pslibrary's PAW files with an added f projector that was set by agreement with VASP.", "Nothing tests how far the two crystals would react in time, or whether this interface could be grown. Other faces, endings or oxygen contents can give very different values."], "caution": "Some of these results are doubtful; see the notes after them.", "substrate": {"formula": "CdSe", "space_group": "P6_3mc", "lattice_lengths_A": [4.328, 4.328, 7.049], "face": "(10-10)", "cells_in_the_ending": 1, "outer_planes_before_relaxing": "CdSe, CdSe at 1.2 Å", "on_the_relaxed_bare_face": "each element's outermost atom lies at a depth of 0.0 Å for Se and 0.8 Å for Cd", "hse06_gap_eV": 1.46, "r2scan_rvv10_gap_without_spin_orbit_coupling_eV": 1.08, "spin_orbit_coupling_included": true, "bare_ionisation_energy_eV": 6.23, "bare_electron_affinity_eV": 4.77}, "film": {"formula": "RbHoSe2", "space_group": "R-3m", "lattice_lengths_A": [4.176, 4.176, 23.696], "face": "(0001)", "cells_in_the_ending": 2, "outer_planes_before_relaxing": "Rb, Se₂ at 2.4 Å", "on_the_relaxed_bare_face": "each element's outermost atom lies at a depth of 0.0 Å for Rb, 2.0 Å for Se and 3.6 Å for Ho", "note": "The lattice lengths are the unstrained crystal's, and the bare levels the strained film's.", "hse06_gap_eV": 2.56, "r2scan_rvv10_gap_without_spin_orbit_coupling_eV": 2.26, "spin_orbit_coupling_included": true, "bare_ionisation_energy_eV": 1.89, "bare_electron_affinity_eV": -0.67}, "fit": "2 cells of RbHoSe₂(0001) on 1 of CdSe(10-10), with [11-20] along [1-210], in 30.5 Å² and 48 atoms; the film is strained by +3.6% and −2.5% in the plane and −0.8% along its normal", "values": {"valence_offset_eV": 1.8, "conduction_offset_eV": 2.9, "work_of_separation_J_per_m2": 0.29, "shortest_distance_across_A": 3.62, "interface_dipole_eV": -2.54, "alignment": "a broken gap (type III), with the lower conduction edge in CdSe and the higher valence edge in RbHoSe₂"}, "standard_errors": {"valence_offset_eV": 0.2, "conduction_offset_eV": 0.2, "interface_dipole_eV": 0.2}, "definitions": {"valence_offset_eV": "The film's valence edge less the substrate's.", "conduction_offset_eV": "The film's conduction edge less the substrate's.", "work_of_separation_J_per_m2": "The energy to part the interface into two relaxed slabs, with the film still strained.", "shortest_distance_across_A": "The shortest distance between an atom of the substrate and one of the film.", "interface_dipole_eV": "How far joining raises the film's levels against the substrate's, from where a common vacuum level puts them.", "standard_errors": "Rough allowances for tied endings, a field in a slab, charge in r²SCAN's bands or a semimetal's gap on the k-mesh. They aren't statistical, and leave out the method's own error."}, "search": ["the learned potential PET-MAD, with D3's dispersion, relaxed 32 placings, and has a work of separation of 0.49 J/m² for this one", "CdSe ends, before relaxing and in one cell of its face, in CdSe, CdSe at 1.2 Å", "RbHoSe₂(0001) is made neutral by a partly filled outer plane, and ends, before relaxing and in 2 cells of its face, in Rb, Se₂ at 2.4 Å", "the potential has no spin, and was given Y in place of Ho"], "other_endings": [], "bonding": "shortest distance across 3.62 Å (Rb–Se, the film's atom first); contacts within 1.17 times their covalent radii and 0.7 Å of both atoms' shortest: Rb–Se 9.8 per nm² at 3.62–3.73 Å, Rb–Cd 3.3 per nm² at 3.82 Å", "structure": {"cell_A": [[4.328, 0.0, 0.0], [0.0, 7.049, 0.0], [0.0, 0.0, 60.48]], "symbols": "Cd Se Cd Se Cd Se Cd Se Cd Se Cd Se Cd Se Cd Se Cd Se Cd Se Cd Se Cd Se Rb Se Se Ho Ho Se Se Rb Rb Se Se Ho Ho Se Se Rb Rb Se Se Ho Ho Se Se Rb", "substrate_atoms": 24, "positions_from_the_learned_potential_A": [[2.17, 6.54, 8.35], [2.16, 4.15, 7.51], [0.0, 3.52, 8.86], [0.0, 0.8, 8.98], [0.0, 7.0, 11.5], [4.33, 4.35, 11.41], [2.16, 3.52, 12.69], [2.16, 0.87, 12.69], [2.16, 7.05, 15.19], [2.16, 4.39, 15.19], [0.0, 3.52, 16.44], [0.0, 0.87, 16.44], [4.33, 7.05, 18.94], [4.33, 4.39, 18.94], [2.16, 3.52, 20.19], [2.16, 0.87, 20.19], [2.16, 7.05, 22.69], [2.16, 4.39, 22.69], [0.0, 3.51, 23.87], [4.33, 0.86, 23.94], [0.0, 6.99, 26.37], [0.0, 4.24, 26.5], [2.17, 2.91, 27.11], [2.17, 0.48, 27.81], [0.01, 5.8, 52.97], [0.01, 3.38, 50.86], [2.17, 6.94, 50.86], [0.01, 1.03, 49.29], [2.17, 4.52, 49.3], [0.01, 5.68, 47.73], [2.17, 2.16, 47.73], [2.17, 6.88, 45.36], [0.01, 3.35, 45.36], [2.17, 4.54, 42.98], [0.01, 1.02, 42.98], [2.17, 2.18, 41.44], [0.01, 5.7, 41.44], [2.17, 6.86, 39.89], [0.01, 3.34, 39.89], [0.01, 1.0, 37.52], [2.17, 4.53, 37.52], [0.0, 5.61, 35.22], [2.17, 2.11, 35.22], [0.01, 3.24, 33.6], [2.17, 6.79, 33.61], [0.01, 0.88, 32.12], [2.17, 4.37, 32.06], [4.33, 5.57, 29.89]], "relaxed_positions_A": [[2.17, 6.54, 8.35], [2.16, 4.15, 7.51], [0.0, 3.52, 8.86], [0.0, 0.8, 8.98], [0.0, 7.0, 11.5], [4.33, 4.35, 11.41], [2.16, 3.52, 12.69], [2.16, 0.87, 12.69], [2.16, 7.05, 15.19], [2.16, 4.39, 15.19], [0.0, 3.52, 16.44], [0.0, 0.87, 16.44], [4.33, 7.05, 18.94], [4.33, 4.39, 18.94], [2.16, 3.52, 20.19], [2.16, 0.87, 20.19], [2.16, 7.05, 22.69], [2.16, 4.39, 22.69], [0.0, 3.51, 23.91], [4.33, 0.84, 23.93], [0.0, 6.99, 26.42], [0.0, 4.25, 26.49], [2.17, 2.94, 27.19], [2.17, 0.49, 27.82], [0.01, 5.83, 52.98], [0.01, 3.41, 50.87], [2.17, 6.97, 50.87], [0.0, 1.06, 49.31], [2.17, 4.55, 49.32], [0.0, 5.71, 47.74], [2.17, 2.19, 47.74], [2.17, 6.9, 45.37], [0.01, 3.38, 45.37], [2.17, 4.57, 43.0], [0.01, 1.05, 43.0], [2.17, 2.21, 41.45], [0.01, 5.73, 41.45], [2.17, 6.89, 39.91], [0.0, 3.36, 39.91], [0.01, 1.03, 37.53], [2.17, 4.56, 37.53], [0.0, 5.66, 35.14], [2.17, 2.14, 35.16], [0.0, 3.26, 33.61], [2.17, 6.82, 33.59], [0.0, 0.92, 32.09], [2.17, 4.39, 32.06], [4.33, 5.59, 29.97]], "largest_force_eV_per_A": 0.035}, "notes_on_the_results": {"warnings": ["RbHoSe₂'s bare levels, and so the dipole, are those of its partly filled plane, and may be far from a real surface's. So may the line-up, where the crystals hardly bond.", "In r²SCAN's narrower gaps the two crystals' bands overlap, so charge that passes between them may make the offsets too small."]}, "run_times": ["structure search with the learned potential PET-MAD and D3 (48 atoms): 91 s on 16 vCPUs (AMD EPYC).", "r²SCAN+rVV10 potentials and edges of a bulk crystal in our DFT code, 2 runs (4 atoms): 6 s each on 16 vCPUs (AMD EPYC).", "HSE06 band edges of a bulk crystal in our DFT code (4 atoms): 26 s on 16 vCPUs (Intel Xeon).", "HSE06 band edges of a bulk crystal in our DFT code (4 atoms): 20 s on 16 vCPUs (AMD EPYC).", "r²SCAN+rVV10 relaxation of a slab in our DFT code, 3 runs (24 to 48 atoms): 16 to 149 s each on 16 vCPUs (AMD EPYC, Intel Xeon).", "r²SCAN+rVV10 single point of a slab in our DFT code, 3 runs (24 to 48 atoms): 21 to 219 s each on 16 vCPUs (AMD EPYC)."]}